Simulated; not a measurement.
{"material": "P4₂/mnm RuO₂(110) on Pnnm PtO₂(110)", "family": "metals on semiconductors and insulators", "design": {"substrate": "PtO2", "film": "RuO2", "fit": 1}, "method": "One abrupt interface between two stoichiometric slabs in vacuum, at 0 K, with the film strained to the substrate. Indices are on the axes of each space group's standard setting. Each crystal was relaxed beforehand in r²SCAN+rVV10 in VASP. The learned potential PET-MAD ranked its faces and endings, and with D3 chose the arrangement, and but for magnetic metals and some other magnets set the film's thinning and inner displacements and each slab's far face, which DFT holds as they are. r²SCAN+rVV10 in our DFT code (PAW, 480 eV, dipole correction) relaxed up to 6 Å on each side of the interface, and the same atoms of each slab alone, for up to three pairs of endings. The values are those of the pair with the highest work of separation less the cost of its two cuts, which is the potential's less what the bare slabs gain in DFT. Band edges are those of the unstrained bulk crystals in HSE06, plus any spin–orbit shift from r²SCAN in VASP, lined up by the atoms' potentials in each slab's middle, and followed to the interface along any field there.", "check_against_measurements": {"summary": "The barriers were compared with published measurements on 249 pairs, whatever face was measured and with a pair's two barriers related by its measured gap, and were 0.45 eV off for electrons and 0.53 for holes (root mean square), with the largest misses on wide gaps. Their differences between two substrates under one metal beat predicting none, though for electrons only narrowly without the gaps of over 5 eV, but those between two metals on one substrate didn't: they were 0.44 eV off against 0.38, though 70% of those measured at 0.2 eV or more had the right sign. The works were compared with those of 62 pairs, mostly from liquid drops on ceramics or glass and then raised by 28% (the median by which the solid metals' calculated surface energies exceed their liquids' measured surface tensions), and were 0.76 J/m² too high on average, most of all on nitrides, SiC and diamond, and their differences were worse than predicting none (1.04 against 0.54 J/m²). The dipole is unchecked. Where two metals' barriers were calculated to differ by 0.65 eV or more, the measured difference was typically a third of that, so a ranking of metals is the calculation's, and may not hold in real contacts. The 25 electron barriers that were calculated at 0.6 eV or less, with 1.5 eV or more for holes, were 0.5 eV too low on average. About a fifth of the library was added after this comparison: most of its magnets, ordered alloys and semimetals, every crystal of over 24 atoms, and those with Pr, Nd or a noble gas. Eleven electron barriers with those metals, seven of them Cr's, were then 0.77 eV off, or 0.43 without Cr on BN, which was 2.2 eV too low. Three more were stopped unfinished.", "properties": {"electron barrier": {"bar": "missed, with an error in a change of substrate of 0.63 eV, against a bar of 0.40 and 1.31 for predicting no change", "least_change_taken_as_resolved": "0.65 eV"}, "hole barrier": {"bar": "missed, with an error in a change of substrate of 0.80 eV, against a bar of 0.40 and 1.71 for predicting no change", "least_change_taken_as_resolved": "0.8 eV"}}, "failed": {"a barrier's change between two metals on one substrate": "an error of 0.44 eV, against a bar of 0.40 and 0.38 for predicting no change", "work of separation": "an error in a change of 1.04 J/m², against a bar of 0.45 and 0.54 for predicting no change"}}, "known_limit": "Against measurements of liquid metals on crystals with a gap, this method's works of separation did worse than predicting no change. They are those of ideal, clean faces, and can be many times the measured ones, above all on diamond, SiC and nitrides.", "warnings": ["Nothing tests how far the two crystals would react in time, or whether this interface could be grown. Other faces, endings or oxygen contents can give very different values."], "caution": "Some of these results are doubtful; see the notes after them.", "substrate": {"formula": "PtO2", "space_group": "Pnnm", "lattice_lengths_A": [4.501, 4.525, 3.154], "face": "(110)", "cells_in_the_ending": 1, "outer_planes_before_relaxing": "O, O at 0.9 Å, Pt₂ at 1.2 Å, O at 1.5 Å", "on_the_relaxed_bare_face": "each element's outermost atom lies at a depth of 0.0 Å for O and 1.2 Å for Pt", "hse06_gap_eV": 2.11, "r2scan_rvv10_gap_without_spin_orbit_coupling_eV": 0.87, "spin_orbit_coupling_included": true, "bare_ionisation_energy_eV": 8.44, "bare_electron_affinity_eV": 6.32}, "film": {"formula": "RuO2", "space_group": "P4_2/mnm", "lattice_lengths_A": [4.469, 4.469, 3.11], "face": "(110)", "cells_in_the_ending": 1, "outer_planes_before_relaxing": "O, Ru₂O₂ at 1.2 Å, O at 2.5 Å", "on_the_relaxed_bare_face": "each element's outermost atom lies at a depth of 0.0 Å for O and 1.1 Å for Ru", "note": "The lattice lengths are the unstrained crystal's, and the bare levels the strained film's.", "bare_work_function_eV": 5.47}, "fit": "1 cell of RuO₂(110) on 1 of PtO₂(110), with [001] along [001], in 20.1 Å² and 66 atoms; the film is strained by +1.4% and +1.0% in the plane and −0.4% along its normal", "values": {"electron_barrier_eV": 0.87, "hole_barrier_eV": 1.25, "work_of_separation_J_per_m2": 3.47, "shortest_distance_across_A": 1.96, "interface_dipole_eV": -1.72}, "standard_errors": {}, "definitions": {"electron_barrier_eV": "The substrate's conduction edge less the Fermi level.", "hole_barrier_eV": "The Fermi level less the substrate's valence edge.", "work_of_separation_J_per_m2": "The energy to part the interface into two relaxed slabs, with the film still strained.", "shortest_distance_across_A": "The shortest distance between an atom of the substrate and one of the film.", "interface_dipole_eV": "How far joining raises the film's levels against the substrate's, from where a common vacuum level puts them."}, "search": ["the learned potential PET-MAD, with D3's dispersion, relaxed 32 placings, and has a work of separation of 3.09 J/m² for this one", "PtO₂ ends, before relaxing and in one cell of its face, in O, O at 0.9 Å, Pt₂ at 1.2 Å, O at 1.5 Å", "RuO₂ ends, before relaxing and in one cell of its face, in O, Ru₂O₂ at 1.2 Å, O at 2.5 Å"], "other_endings": [], "bonding": "shortest distance across 1.96 Å (Ru–O, the film's atom first); contacts within 1.17 times their covalent radii and 0.7 Å of both atoms' shortest: Ru–O 5.0 per nm² at 1.96 Å, O–Pt 5.0 per nm² at 1.97 Å", "structure": {"cell_A": [[3.154, 0.0, 0.0], [0.0, 6.383, 0.0], [0.0, 0.0, 48.0]], "symbols": "O O Pt Pt O O O O Pt Pt O O O O Pt Pt O O O O Pt Pt O O O O Pt Pt O O O O Pt Pt O O O O Pt Pt O O O Ru Ru O O O O Ru Ru O O O O Ru Ru O O O O Ru Ru O O O", "substrate_atoms": 42, "positions_from_the_learned_potential_A": [[3.15, 3.17, 6.95], [1.58, 5.24, 7.87], [3.15, 0.07, 8.14], [1.57, 3.27, 8.15], [1.57, 1.29, 8.15], [3.15, 3.43, 9.4], [0.0, 6.04, 10.14], [1.58, 1.91, 11.04], [3.15, 3.13, 11.36], [1.58, 6.32, 11.36], [1.58, 4.34, 11.66], [0.0, 0.24, 12.57], [0.0, 2.8, 13.34], [1.58, 5.1, 14.23], [0.0, 6.32, 14.55], [1.58, 3.12, 14.55], [1.58, 1.15, 14.87], [0.0, 3.45, 15.76], [0.0, 6.01, 16.53], [1.58, 1.93, 17.42], [0.0, 3.14, 17.74], [1.58, 6.33, 17.74], [1.58, 4.35, 18.06], [0.0, 0.28, 18.95], [0.0, 2.83, 19.72], [1.58, 5.14, 20.61], [0.0, 6.35, 20.93], [1.58, 3.16, 20.93], [1.58, 1.18, 21.25], [0.0, 3.48, 22.14], [0.0, 6.04, 22.91], [1.58, 1.94, 23.83], [3.15, 3.15, 24.11], [1.58, 6.34, 24.12], [1.58, 4.37, 24.41], [3.15, 0.23, 25.34], [3.15, 2.85, 26.08], [1.58, 5.08, 27.04], [3.15, 6.31, 27.31], [1.58, 3.11, 27.3], [1.57, 1.14, 27.6], [3.15, 3.26, 28.53], [3.15, 3.0, 41.05], [3.15, 6.19, 39.81], [1.57, 2.99, 39.98], [1.58, 1.01, 39.95], [1.57, 4.98, 39.95], [0.0, 2.99, 38.7], [3.15, 6.18, 37.94], [3.15, 2.99, 36.77], [1.58, 6.18, 36.74], [1.58, 4.22, 36.75], [1.58, 1.76, 36.75], [3.15, 6.18, 35.54], [3.15, 2.99, 34.82], [3.15, 6.19, 33.6], [1.58, 2.99, 33.62], [1.58, 1.03, 33.61], [1.58, 4.95, 33.6], [3.15, 2.97, 32.41], [3.15, 6.22, 31.66], [3.15, 3.02, 30.49], [1.58, 6.2, 30.45], [1.58, 4.24, 30.52], [1.58, 1.79, 30.44], [3.15, 6.14, 29.27]], "relaxed_positions_A": [[3.15, 3.17, 6.95], [1.58, 5.24, 7.87], [3.15, 0.07, 8.14], [1.57, 3.27, 8.15], [1.57, 1.29, 8.15], [3.15, 3.43, 9.4], [0.0, 6.04, 10.14], [1.58, 1.91, 11.04], [3.15, 3.13, 11.36], [1.58, 6.32, 11.36], [1.58, 4.34, 11.66], [0.0, 0.24, 12.57], [0.0, 2.8, 13.34], [1.58, 5.1, 14.23], [0.0, 6.32, 14.55], [1.58, 3.12, 14.55], [1.58, 1.15, 14.87], [0.0, 3.45, 15.76], [0.0, 6.01, 16.53], [1.58, 1.93, 17.42], [0.0, 3.14, 17.74], [1.58, 6.33, 17.74], [1.58, 4.35, 18.06], [0.0, 0.28, 18.95], [0.0, 2.83, 19.72], [1.58, 5.14, 20.61], [0.0, 6.35, 20.93], [1.58, 3.16, 20.93], [1.58, 1.18, 21.25], [0.0, 3.48, 22.14], [0.0, 6.04, 22.91], [1.58, 1.96, 23.81], [3.15, 3.17, 24.12], [1.58, 6.36, 24.12], [1.58, 4.38, 24.43], [3.15, 0.26, 25.32], [3.15, 2.87, 26.09], [1.58, 5.12, 27.03], [3.15, 6.34, 27.31], [1.58, 3.14, 27.31], [1.58, 1.17, 27.61], [3.15, 3.27, 28.55], [3.15, 3.01, 41.05], [3.15, 6.2, 39.8], [1.57, 3.01, 39.98], [1.58, 1.02, 39.95], [1.57, 4.99, 39.95], [0.0, 3.0, 38.7], [3.15, 6.19, 37.94], [3.15, 3.01, 36.76], [1.58, 6.2, 36.74], [1.58, 4.23, 36.75], [1.58, 1.78, 36.75], [3.15, 6.19, 35.53], [3.15, 3.0, 34.81], [3.15, 6.2, 33.59], [1.58, 3.01, 33.6], [1.58, 1.05, 33.6], [1.58, 4.96, 33.59], [3.15, 3.0, 32.39], [3.15, 6.22, 31.67], [3.15, 3.03, 30.5], [1.58, 6.21, 30.45], [1.58, 4.27, 30.52], [1.58, 1.79, 30.45], [3.15, 6.16, 29.27]], "largest_force_eV_per_A": 0.062}, "notes_on_the_results": {"warnings": ["Alone, the slab of PtO₂ has states deep in its gap, as a face that isn't fully reconstructed does. Its bare levels, the dipole and the work may therefore be far from a real surface's, and so may the line-up where the crystals hardly bond."]}, "run_times": ["structure search with the learned potential PET-MAD and D3 (66 atoms): 123 s on 16 vCPUs (Intel Xeon).", "r²SCAN+rVV10 potentials and edges of a bulk crystal in our DFT code (6 atoms): 5 s on 16 vCPUs (AMD EPYC).", "HSE06 band edges of a bulk crystal in our DFT code (6 atoms): 6 s on 16 vCPUs (AMD EPYC).", "r²SCAN+rVV10 relaxation of a slab in our DFT code, 3 runs (24 to 66 atoms): 29 to 137 s each on 16 vCPUs (AMD EPYC).", "r²SCAN+rVV10 single point of a slab in our DFT code, 3 runs (24 to 66 atoms): 34 to 165 s each on 16 vCPUs (AMD EPYC, Intel Xeon)."]}